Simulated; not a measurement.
{"formula": "Ba2As3", "space_group": "P2_1/c", "property": "effective masses", "method": {"name": "r²SCAN+rVV10 without spin–orbit coupling or phonons, as the bare bands' conductivity masses, averaged over each edge's carriers at 300 K", "program": "The DFT code and BoltzTraP2 26.3.1", "known_error": "In our tests against HSE06 with spin–orbit coupling, r²SCAN's mean masses were 8% off for the electrons of 12 semiconductors and 13% off for the holes of nine, which were mostly too light."}, "notes": ["A carrier's mass is the harmonic mean over directions.", "The distance to the next band is the least at one k-point, among the states within 0.1 eV of the edge.", "Coordinates of k are in the reciprocal axes of the conventional cell."], "caution": "Some of these results are doubtful; see the notes after them.", "structure": {"cell": {"a": 6.57, "b": 12.614, "c": 14.862, "beta": 90.57}, "sites": [["Ba", "4e", 0.043, 0.2302, 0.2325], ["Ba", "4e", 0.2461, 0.6244, 0.01], ["Ba", "4e", 0.2543, 0.124, 0.9862], ["Ba", "4e", 0.4563, 0.5222, 0.239], ["As", "4e", 0.0251, 0.5128, 0.8284], ["As", "4e", 0.1178, 0.5518, 0.6701], ["As", "4e", 0.2387, 0.113, 0.4157], ["As", "4e", 0.266, 0.6358, 0.4248], ["As", "4e", 0.3949, 0.7037, 0.6785], ["As", "4e", 0.481, 0.7369, 0.8392]], "relaxed_in": "r²SCAN+rVV10", "starting_structure": "a guess, made by putting other elements into another crystal's structure, and relaxing or resizing it with learned potentials"}, "values": {"electron_mass_mₑ": 0.85, "electron_masses_by_direction_mₑ": {"at 27° from a": 0.63, "along b": 1.0, "at 4° from [101]": 1.0}, "electron_density_of_states_mass_mₑ": 1.3, "effective_density_of_conduction_states_at_300_K_per_cm3": 3.7e+19, "conduction_bottom_at": "near k = (0.17, 0, 0.34)", "distance_to_the_next_conduction_band_eV": 0.1, "hole_mass_mₑ": 1.5, "hole_masses_by_direction_mₑ": {"at 6° from c": 1.0, "along b": 1.7, "at 6° from the normal to the bc plane": 2.2}, "hole_density_of_states_mass_mₑ": 2.0, "effective_density_of_valence_states_at_300_K_per_cm3": 7.4e+19, "valence_top_at": "Γ", "distance_to_the_next_valence_band_eV": 0.0}, "ground_state": {"method": "r²SCAN+rVV10", "program": "dft", "energy_above_hull_meV_per_atom": 7, "magnetic_order": "none"}, "notes_on_the_results": {"notes": ["HSE06 puts the valence top at zone-boundary point k = (0.5, 0, 0), so the holes' masses may differ from these.", "The remaining notes are on the crystal's structure and ground state.", "Learned potentials relaxed some other structures of this formula and put them higher, and DFT didn't calculate them, so one may still be lower.", "At its size, the gap in r²SCAN+rVV10 is typically 20 to 40% too narrow, by our tests, and can be under half the real one."]}, "run_times": {"this_property": ["r²SCAN+rVV10 single point with band energies, 7 runs (40 atoms, 20 k-points): from 17 s (bands at 20 k-points) to 9.4 min (bands at 320 k-points) on 16 vCPUs, summing to 29 min.", "BoltzTraP2, band interpolation and Boltzmann transport (40 atoms, 13 bands, 549 irreducible k-points): 11 s on 4 vCPUs (AMD EPYC).", "Together these used 7.7 vCPU-hours."]}}